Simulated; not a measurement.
{"formula": "Ta32N3", "space_group": "P2/m", "property": "orbital make-up of the electronic states", "method": {"name": "r²SCAN, with Löwdin's projections of the states", "program": "our DFT code", "known_error": "In our tests on 61 crystals, our DFT code and VASP agreed within 0.05 eV on a centre and 1 point on a share nine times in ten, but another choice of orbitals often changes a share by 10 to 60% of itself, and typically moves a centre by 0.1 eV, or by 0.3 for an early metal's d and 0.7 for a metal's p."}, "notes": ["Our DFT code projects the states on free atoms' orbitals, made orthogonal by Löwdin's method, and our own script averages over energy, so counts and shares are approximate.", "A shell's centre is the mean energy of the middle 80% of its filled states, over all its element's atoms, and its marks are the means around their 10% and 90% points. Its count includes its share of the bonds, so a formally empty shell has one too.", "What a shell has below the lowest energy that is counted, as in the 2s bands of N, O and F, is left out, so its count can be short.", "Energies are from the Fermi level, and states are counted down to −12 eV. A shell may have gaps between its marks, so its centre is a mean and needn't be a level. Weight in a distant band can pull a mark far out, and the centre too.", "Densities of states are of both spins, and are converged to about 5%, except beside narrow peaks and in dips. Those at the Fermi level are averaged over about 0.1 eV, so beside a steep edge they take in its tail.", "The rest of the states lies in shells that aren't named, such as most elements' outer s, or in no orbital, as between the atoms. Most metals' empty p shells aren't projected on, so their neighbours' counts and shares take in part of that weight.", "These states are calculated without spin–orbit coupling, which would split Ta 5d."], "values": {"filled_shells": {"Ta 5d": {"electrons_per_atom": 4.0, "centre_eV": -1.84, "lower_mark_eV": -4.2, "upper_mark_eV": -0.4}, "N 2p": {"electrons_per_atom": 4.0, "centre_eV": -6.15, "lower_mark_eV": -7.3, "upper_mark_eV": -2.8}}, "states_at_the_fermi_level_per_eV_per_atom": 0.86, "mean_states_per_eV_per_atom_in_ranges_from_the_fermi_level": {"−1.5 to 0 eV": 1.26, "−0.3 to 0 eV": 1.0, "0 to 0.3 eV": 0.78, "0 to 1.5 eV": 0.51}, "shares_at_the_fermi_level_percent": {"Ta 5d": 86, "N 2p": 1, "the rest": 13}, "states_at_the_fermi_level_per_eV_per_atom_of_its_element": {"Ta 5d": 0.81, "N 2p": 0.08}}, "structure": {"cell": {"a": 9.562, "b": 3.248, "c": 19.118, "beta": 90.67}, "sites": [["Ta", "2m", 0.109, 0, 0.813], ["Ta", "2m", 0.1175, 0, 0.3164], ["Ta", "2m", 0.1286, 0, 0.565], ["Ta", "2m", 0.1537, 0, 0.0763], ["Ta", "2m", 0.3684, 0, 0.9427], ["Ta", "2m", 0.3728, 0, 0.4442], ["Ta", "2m", 0.3789, 0, 0.6911], ["Ta", "2m", 0.3899, 0, 0.1931], ["Ta", "2n", 0.1122, 0.5, 0.942], ["Ta", "2n", 0.1203, 0.5, 0.4411], ["Ta", "2n", 0.1238, 0.5, 0.6877], ["Ta", "2n", 0.1336, 0.5, 0.1939], ["Ta", "2n", 0.3428, 0.5, 0.8248], ["Ta", "2n", 0.3558, 0.5, 0.3262], ["Ta", "2n", 0.375, 0.5, 0.5638], ["Ta", "2n", 0.3881, 0.5, 0.065], ["N", "1a", 0, 0, 0], ["N", "2n", 0.4938, 0.5, 0.7494]], "relaxed_in": "r²SCAN", "starting_structure": "a guess, made by putting other elements into another crystal's structure, and relaxing or resizing it with learned potentials"}, "ground_state": {"method": "r²SCAN", "program": "our DFT code", "energy_above_hull_meV_per_atom": 17, "magnetic_order": "none"}, "notes_on_the_results": {"notes": ["Within 1.5 eV of the Fermi level the density of states, per eV and atom and averaged over about 0.1 eV, is highest (1.38) at −1.00 eV. It stays above half of that from −2.18 to +0.28 eV, which reaches beyond those 1.5 eV. Within 1.5 eV of the Fermi level it is lowest (0.32) at +0.85 eV."]}, "run_times": {"this_property": ["Our DFT code, r²SCAN single point with density of states (35 atoms, 132 k-points, 560-point k-mesh for the density of states): 5.2 min on 16 vCPUs (AMD EPYC)."]}}